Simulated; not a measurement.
{"material": "P6₃/mmc Be(0001) on P-3m1 Ge₂Sb₂Te₅(0001)", "family": "metals on semiconductors and insulators", "design": {"substrate": "Ge2Sb2Te5", "film": "Be", "fit": 1}, "method": "One abrupt interface between two stoichiometric slabs in vacuum, at 0 K, with the film strained to the substrate. Indices are on the axes of each space group's standard setting. Each crystal was relaxed beforehand in r²SCAN+rVV10 in VASP. The learned potential PET-MAD ranked its faces and endings, and with D3 chose the arrangement, and but for magnetic metals and some other magnets set the film's thinning and inner displacements and each slab's far face, which DFT holds as they are. r²SCAN+rVV10 in our DFT code (PAW, 480 eV, dipole correction) relaxed up to 6 Å on each side of the interface, and the same atoms of each slab alone, for up to three pairs of endings. The values are those of the pair with the highest work of separation less the cost of its two cuts, which is the potential's less what the bare slabs gain in DFT. Band edges are those of the unstrained bulk crystals in HSE06, plus any spin–orbit shift from r²SCAN in VASP, lined up by the atoms' potentials in each slab's middle, and followed to the interface along any field there.", "check_against_measurements": {"summary": "The barriers were compared with published measurements on 249 pairs, whatever face was measured and with a pair's two barriers related by its measured gap, and were 0.45 eV off for electrons and 0.53 for holes (root mean square), with the largest misses on wide gaps. Their differences between two substrates under one metal beat predicting none, though for electrons only narrowly without the gaps of over 5 eV, but those between two metals on one substrate didn't: they were 0.44 eV off against 0.38, though 70% of those measured at 0.2 eV or more had the right sign. The works were compared with those of 62 pairs, mostly from liquid drops on ceramics or glass and then raised by 28% (the median by which the solid metals' calculated surface energies exceed their liquids' measured surface tensions), and were 0.76 J/m² too high on average, most of all on nitrides, SiC and diamond, and their differences were worse than predicting none (1.04 against 0.54 J/m²). The dipole is unchecked. Where two metals' barriers were calculated to differ by 0.65 eV or more, the measured difference was typically a third of that, so a ranking of metals is the calculation's, and may not hold in real contacts. The 25 electron barriers that were calculated at 0.6 eV or less, with 1.5 eV or more for holes, were 0.5 eV too low on average. About a fifth of the library was added after this comparison: most of its magnets, ordered alloys and semimetals, every crystal of over 24 atoms, and those with Pr, Nd or a noble gas. Eleven electron barriers with those metals, seven of them Cr's, were then 0.77 eV off, or 0.43 without Cr on BN, which was 2.2 eV too low. Three more were stopped unfinished.", "properties": {"electron barrier": {"bar": "missed, with an error in a change of substrate of 0.63 eV, against a bar of 0.40 and 1.31 for predicting no change", "least_change_taken_as_resolved": "0.65 eV"}, "hole barrier": {"bar": "missed, with an error in a change of substrate of 0.80 eV, against a bar of 0.40 and 1.71 for predicting no change", "least_change_taken_as_resolved": "0.8 eV"}}, "failed": {"a barrier's change between two metals on one substrate": "an error of 0.44 eV, against a bar of 0.40 and 0.38 for predicting no change", "work of separation": "an error in a change of 1.04 J/m², against a bar of 0.45 and 0.54 for predicting no change"}}, "known_limit": "Against measurements of liquid metals on crystals with a gap, this method's works of separation did worse than predicting no change. They are those of ideal, clean faces, and can be many times the measured ones, above all on diamond, SiC and nitrides.", "warnings": ["Spin–orbit coupling may close or invert Ge₂Sb₂Te₅'s gap, which these edges don't allow for, so they may be out by a few tenths of an eV.", "Ge₂Sb₂Te₅ is a small ordered cell, which stands for a crystal whose mixed atoms are usually disordered. Its gap and band edges may differ from a random one's by a few tenths of an eV.", "Nothing tests how far the two crystals would react in time, or whether this interface could be grown. Other faces, endings or oxygen contents can give very different values."], "caution": "Some of these results are doubtful; see the notes after them.", "substrate": {"formula": "Ge2Sb2Te5", "space_group": "P-3m1", "lattice_lengths_A": [4.243, 4.243, 17.33], "face": "(0001)", "cells_in_the_ending": 1, "outer_planes_before_relaxing": "Te, Sb at 1.7 Å", "on_the_relaxed_bare_face": "each element's outermost atom lies at a depth of 0.0 Å for Te, 1.7 Å for Sb and 5.4 Å for Ge", "hse06_gap_eV": 0.33, "r2scan_rvv10_gap_without_spin_orbit_coupling_eV": 0.37, "spin_orbit_coupling_included": true, "bare_ionisation_energy_eV": 4.66, "bare_electron_affinity_eV": 4.33}, "film": {"formula": "Be", "space_group": "P6_3/mmc", "lattice_lengths_A": [2.261, 2.261, 3.574], "face": "(0001)", "cells_in_the_ending": 1, "outer_planes_before_relaxing": "Be, Be at 1.8 Å", "note": "The lattice lengths are the unstrained crystal's, and the bare levels the strained film's.", "bare_work_function_eV": 5.47}, "fit": "25 cells of Be(0001) on 7 of Ge₂Sb₂Te₅(0001), with [2-1-10] along [5-4-10], in 109.2 Å² and 276 atoms; the film is strained by −0.7% and −0.7% in the plane and +0.1% along its normal", "values": {"electron_barrier_eV": 0.22, "hole_barrier_eV": 0.11, "work_of_separation_J_per_m2": 0.4, "shortest_distance_across_A": 2.64, "interface_dipole_eV": 0.92}, "standard_errors": {"electron_barrier_eV": 0.2, "hole_barrier_eV": 0.2, "interface_dipole_eV": 0.2}, "definitions": {"electron_barrier_eV": "The substrate's conduction edge less the Fermi level.", "hole_barrier_eV": "The Fermi level less the substrate's valence edge.", "work_of_separation_J_per_m2": "The energy to part the interface into two relaxed slabs, with the film still strained.", "shortest_distance_across_A": "The shortest distance between an atom of the substrate and one of the film.", "interface_dipole_eV": "How far joining raises the film's levels against the substrate's, from where a common vacuum level puts them.", "standard_errors": "Rough allowances for tied endings, a field in a slab, charge in r²SCAN's bands or a semimetal's gap on the k-mesh. They aren't statistical, and leave out the method's own error."}, "search": ["the learned potential PET-MAD, with D3's dispersion, relaxed 32 placings, and has a work of separation of 0.44 J/m² for this one", "Ge₂Sb₂Te₅ ends, before relaxing and in one cell of its face, in Te, Sb at 1.7 Å", "Be ends, before relaxing and in one cell of its face, in Be, Be at 1.8 Å"], "other_endings": [], "bonding": "shortest distance across 2.64 Å (Be–Te, the film's atom first); contacts within 1.17 times their covalent radii and 0.7 Å of both atoms' shortest: Be–Te 4.6 per nm² at 2.64–2.73 Å", "structure": {"cell_A": [[-2.122, 11.024, 0.0], [-8.487, -7.35, 0.0], [0.0, 0.0, 57.6]], "symbols": "Te Sb Te Ge Te Ge Te Sb Te Te Sb Te Ge Te Ge Te Sb Te Te Sb Te Ge Te Ge Te Sb Te Te Sb Te Ge Te Ge Te Sb Te Te Sb Te Ge Te Ge Te Sb Te Te Sb Te Ge Te Ge Te Sb Te Te Sb Te Ge Te Ge Te Sb Te Te Sb Te Ge Te Ge Te Sb Te Te Sb Te Ge Te Ge Te Sb Te Te Sb Te Ge Te Ge Te Sb Te Te Sb Te Ge Te Ge Te Sb Te Te Sb Te Ge Te Ge Te Sb Te Te Sb Te Ge Te Ge Te Sb Te Te Sb Te Ge Te Ge Te Sb Te Be Be Be Be Be Be Be Be Be Be Be Be Be Be Be Be Be Be Be Be Be Be Be Be Be Be Be Be Be Be Be Be Be Be Be Be Be Be Be Be Be Be Be Be Be Be Be Be Be Be Be Be Be Be Be Be Be Be Be Be Be Be Be Be Be Be Be Be Be Be Be Be Be Be Be Be Be Be Be Be Be Be Be Be Be Be Be Be Be Be Be Be Be Be Be Be Be Be Be Be Be Be Be Be Be Be Be Be Be Be Be Be Be Be Be Be Be Be Be Be Be Be Be Be Be Be Be Be Be Be Be Be Be Be Be Be Be Be Be Be Be Be Be Be Be Be Be Be Be Be", "substrate_atoms": 126, "positions_from_the_learned_potential_A": [[-4.24, -2.45, 7.17], [-6.36, -3.67, 8.88], [-6.36, -1.22, 10.89], [-4.24, -2.45, 12.55], [-6.36, -3.67, 14.27], [-6.36, -1.22, 15.99], [-4.24, -2.45, 17.65], [-6.36, -3.67, 19.68], [-6.36, -1.22, 21.38], [-4.24, -2.45, 24.49], [-6.36, -3.67, 26.19], [-6.36, -1.22, 28.22], [-4.24, -2.45, 29.88], [-6.36, -3.67, 31.6], [-6.36, -1.22, 33.32], [-4.25, -2.44, 34.98], [-6.35, -3.67, 36.99], [-6.38, -1.22, 38.82], [-6.36, 1.23, 7.17], [-8.48, 0.0, 8.88], [-8.48, 2.45, 10.89], [-6.36, 1.22, 12.55], [-8.49, -0.0, 14.27], [-8.49, 2.45, 15.99], [-6.36, 1.22, 17.65], [-8.49, -0.0, 19.68], [-8.49, 2.45, 21.38], [-6.36, 1.22, 24.49], [-8.49, -0.0, 26.19], [-8.49, 2.45, 28.22], [-6.36, 1.22, 29.88], [-8.49, -0.0, 31.6], [-8.49, 2.45, 33.32], [-6.37, 1.23, 34.97], [-8.49, -0.04, 36.99], [-8.5, 2.45, 38.69], [-2.12, 1.23, 7.17], [-4.24, 0.0, 8.88], [-4.24, 2.45, 10.89], [-2.12, 1.22, 12.55], [-4.24, -0.0, 14.27], [-4.24, 2.45, 15.99], [-2.12, 1.22, 17.65], [-4.24, -0.0, 19.68], [-4.24, 2.45, 21.38], [-2.12, 1.22, 24.49], [-4.24, -0.0, 26.19], [-4.24, 2.45, 28.22], [-2.12, 1.22, 29.88], [-4.24, -0.0, 31.6], [-4.24, 2.45, 33.32], [-2.14, 1.23, 34.97], [-4.29, 0.01, 37.0], [-4.26, 2.46, 38.76], [-4.24, 4.9, 7.17], [-6.36, 3.68, 8.88], [-6.36, 6.13, 10.89], [-4.24, 4.9, 12.55], [-6.36, 3.67, 14.27], [-6.36, 6.12, 15.99], [-4.24, 4.9, 17.65], [-6.36, 3.67, 19.68], [-6.36, 6.12, 21.38], [-4.24, 4.9, 24.49], [-6.36, 3.67, 26.19], [-6.36, 6.12, 28.22], [-4.24, 4.9, 29.88], [-6.36, 3.67, 31.6], [-6.36, 6.12, 33.32], [-4.24, 4.9, 34.96], [-6.36, 3.68, 36.99], [-6.35, 6.13, 38.75], [-8.48, 4.9, 7.17], [-10.6, 3.68, 8.88], [-8.48, -4.9, 10.89], [-8.49, 4.9, 12.55], [0.0, 0.0, 14.27], [-8.49, -4.9, 15.99], [-8.49, 4.9, 17.65], [0.0, 0.0, 19.68], [-8.49, -4.9, 21.38], [-8.49, 4.9, 24.49], [0.0, 0.0, 26.19], [-8.49, -4.9, 28.22], [-8.49, 4.9, 29.88], [0.0, 0.0, 31.6], [-8.49, -4.9, 33.32], [-8.48, 4.92, 34.97], [-0.0, -0.0, 36.96], [-8.49, -4.92, 38.71], [-8.48, -2.45, 7.17], [-2.12, 3.68, 8.88], [-2.12, 6.13, 10.89], [-8.49, -2.45, 12.55], [-2.12, 3.67, 14.27], [-2.12, 6.12, 15.99], [-8.49, -2.45, 17.65], [-2.12, 3.67, 19.68], [-2.12, 6.12, 21.38], [-8.49, -2.45, 24.49], [-2.12, 3.67, 26.19], [-2.12, 6.12, 28.22], [-8.49, -2.45, 29.88], [-2.12, 3.67, 31.6], [-2.12, 6.12, 33.32], [-8.49, -2.46, 34.98], [-2.13, 3.65, 36.99], [-2.13, 6.11, 38.74], [-2.12, 8.58, 7.17], [-4.24, 7.35, 8.88], [-2.12, -1.22, 10.89], [-2.12, 8.57, 12.55], [-4.24, 7.35, 14.27], [-2.12, -1.22, 15.99], [-2.12, 8.57, 17.65], [-4.24, 7.35, 19.68], [-2.12, -1.22, 21.38], [-2.12, 8.57, 24.49], [-4.24, 7.35, 26.19], [-2.12, -1.22, 28.22], [-2.12, 8.57, 29.88], [-4.24, 7.35, 31.6], [-2.12, -1.22, 33.32], [-2.11, 8.57, 34.97], [-4.24, 7.35, 36.99], [-2.12, -1.2, 38.7], [-4.33, 8.24, 50.43], [-3.48, 7.26, 48.6], [-4.33, 8.24, 46.81], [-3.48, 7.26, 45.04], [-4.33, 8.24, 43.25], [-3.49, 7.27, 41.44], [-2.63, -0.58, 50.43], [-3.91, 9.46, 48.6], [-2.63, -0.58, 46.81], [-3.91, 9.46, 45.02], [-2.63, -0.58, 43.23], [-3.89, 9.46, 41.34], [-3.06, 1.62, 50.43], [-2.21, 0.64, 48.6], [-3.06, 1.62, 46.81], [-2.21, 0.64, 45.03], [-3.05, 1.63, 43.24], [-2.2, 0.66, 41.44], [-3.48, 3.83, 50.43], [-2.63, 2.85, 48.6], [-3.48, 3.83, 46.81], [-2.63, 2.85, 45.03], [-3.48, 3.83, 43.24], [-2.62, 2.86, 41.43], [-3.91, 6.03, 50.43], [-3.06, 5.05, 48.6], [-3.9, 6.03, 46.81], [-3.05, 5.05, 45.03], [-3.9, 6.04, 43.25], [-3.06, 5.05, 41.41], [-2.63, 9.71, 50.43], [-1.78, 8.73, 48.6], [-2.63, 9.71, 46.81], [-1.78, 8.73, 45.04], [-2.63, 9.71, 43.25], [-1.79, 8.73, 41.44], [-0.94, 0.89, 50.43], [-2.21, 10.93, 48.6], [-0.93, 0.89, 46.81], [-2.21, 10.93, 45.04], [-0.93, 0.89, 43.25], [-2.2, 10.94, 41.46], [-1.36, 3.09, 50.43], [-0.51, 2.11, 48.6], [-1.36, 3.09, 46.81], [-0.51, 2.11, 45.02], [-1.36, 3.1, 43.24], [-0.52, 2.11, 41.34], [-1.78, 5.3, 50.43], [-0.94, 4.32, 48.6], [-1.78, 5.3, 46.81], [-0.93, 4.32, 45.03], [-1.78, 5.3, 43.22], [-0.93, 4.32, 41.44], [-2.21, 7.5, 50.43], [-1.36, 6.52, 48.6], [-2.21, 7.5, 46.81], [-1.36, 6.52, 45.02], [-2.21, 7.51, 43.24], [-1.35, 6.54, 41.36], [-9.42, 3.83, 50.43], [-8.57, 2.85, 48.6], [-9.42, 3.83, 46.81], [-8.57, 2.85, 45.02], [-9.42, 3.83, 43.25], [-8.57, 2.86, 41.34], [-7.72, -4.99, 50.43], [-9.0, 5.05, 48.6], [-7.72, -4.99, 46.81], [-9.0, 5.05, 45.03], [-7.72, -4.99, 43.22], [-8.99, 5.05, 41.44], [-8.15, -2.79, 50.43], [-7.3, -3.77, 48.6], [-8.15, -2.79, 46.81], [-7.3, -3.77, 45.03], [-8.15, -2.79, 43.25], [-7.29, -3.75, 41.43], [-8.57, -0.58, 50.43], [-7.72, -1.56, 48.6], [-8.57, -0.58, 46.81], [-7.72, -1.56, 45.03], [-8.57, -0.58, 43.25], [-7.74, -1.56, 41.4], [-9.0, 1.62, 50.43], [-8.15, 0.64, 48.6], [-9.0, 1.62, 46.81], [-8.15, 0.64, 45.04], [-9.0, 1.62, 43.23], [-8.15, 0.64, 41.44], [-7.72, 5.3, 50.43], [-6.88, 4.32, 48.6], [-7.72, 5.3, 46.81], [-6.87, 4.32, 45.04], [-7.72, 5.3, 43.24], [-6.87, 4.32, 41.44], [-6.03, -3.52, 50.43], [-7.3, 6.52, 48.6], [-6.03, -3.52, 46.81], [-7.3, 6.52, 45.02], [-6.03, -3.52, 43.25], [-5.19, -4.5, 41.37], [-6.45, -1.32, 50.43], [-5.6, -2.3, 48.6], [-6.45, -1.32, 46.81], [-5.6, -2.29, 45.03], [-6.45, -1.31, 43.2], [-5.58, -2.31, 41.39], [-6.88, 0.89, 50.43], [-6.03, -0.09, 48.6], [-6.87, 0.89, 46.81], [-6.03, -0.09, 45.02], [-6.88, 0.89, 43.25], [-6.02, -0.06, 41.38], [-7.3, 3.09, 50.43], [-6.45, 2.11, 48.6], [-7.3, 3.09, 46.81], [-6.45, 2.11, 45.03], [-7.3, 3.1, 43.24], [-6.45, 2.12, 41.44], [-6.03, 6.77, 50.43], [-5.18, 5.79, 48.6], [-6.03, 6.77, 46.81], [-5.18, 5.79, 45.03], [-6.03, 6.77, 43.22], [-5.16, 5.79, 41.39], [-4.33, -2.05, 50.43], [-5.6, 7.99, 48.6], [-4.33, -2.05, 46.81], [-5.6, 7.99, 45.03], [-4.33, -2.05, 43.25], [-5.6, 8.0, 41.44], [-4.75, 0.15, 50.43], [-3.91, -0.83, 48.6], [-4.75, 0.15, 46.81], [-3.9, -0.83, 45.03], [-4.75, 0.16, 43.25], [-3.91, -0.82, 41.44], [-5.18, 2.36, 50.43], [-4.33, 1.38, 48.6], [-5.18, 2.36, 46.81], [-4.33, 1.38, 45.02], [-5.18, 2.36, 43.22], [-4.32, 1.37, 41.38], [-5.6, 4.56, 50.43], [-4.75, 3.58, 48.6], [-5.6, 4.56, 46.81], [-4.75, 3.58, 45.03], [-5.6, 4.57, 43.24], [-4.75, 3.6, 41.39]], "relaxed_positions_A": [[-4.24, -2.45, 7.17], [-6.36, -3.67, 8.88], [-6.36, -1.22, 10.89], [-4.24, -2.45, 12.55], [-6.36, -3.67, 14.27], [-6.36, -1.22, 15.99], [-4.24, -2.45, 17.65], [-6.36, -3.67, 19.68], [-6.36, -1.22, 21.38], [-4.24, -2.45, 24.49], [-6.36, -3.67, 26.19], [-6.36, -1.22, 28.22], [-4.24, -2.45, 29.88], [-6.36, -3.67, 31.6], [-6.36, -1.22, 33.32], [-4.24, -2.44, 34.98], [-6.34, -3.67, 37.01], [-6.38, -1.22, 38.91], [-6.36, 1.23, 7.17], [-8.48, 0.0, 8.88], [-8.48, 2.45, 10.89], [-6.36, 1.22, 12.55], [-8.49, 0.0, 14.27], [-8.49, 2.45, 15.99], [-6.36, 1.22, 17.65], [-8.49, 0.0, 19.68], [-8.49, 2.45, 21.38], [-6.36, 1.22, 24.49], [-8.49, 0.0, 26.19], [-8.49, 2.45, 28.22], [-6.36, 1.22, 29.88], [-8.49, 0.0, 31.6], [-8.49, 2.45, 33.32], [-6.38, 1.23, 34.98], [-8.49, -0.03, 37.02], [-8.51, 2.47, 38.71], [-2.12, 1.23, 7.17], [-4.24, 0.0, 8.88], [-4.24, 2.45, 10.89], [-2.12, 1.22, 12.55], [-4.24, 0.0, 14.27], [-4.24, 2.45, 15.99], [-2.12, 1.22, 17.65], [-4.24, 0.0, 19.68], [-4.24, 2.45, 21.38], [-2.12, 1.22, 24.49], [-4.24, 0.0, 26.19], [-4.24, 2.45, 28.22], [-2.12, 1.22, 29.88], [-4.24, 0.0, 31.6], [-4.24, 2.45, 33.32], [-2.15, 1.22, 34.97], [-4.28, 0.02, 37.03], [-4.25, 2.47, 38.87], [-4.24, 4.9, 7.17], [-6.36, 3.68, 8.88], [-6.36, 6.13, 10.89], [-4.24, 4.9, 12.55], [-6.36, 3.67, 14.27], [-6.36, 6.12, 15.99], [-4.24, 4.9, 17.65], [-6.36, 3.67, 19.68], [-6.36, 6.12, 21.38], [-4.24, 4.9, 24.49], [-6.36, 3.67, 26.19], [-6.36, 6.12, 28.22], [-4.24, 4.9, 29.88], [-6.36, 3.67, 31.6], [-6.36, 6.12, 33.32], [-4.25, 4.9, 34.95], [-6.35, 3.68, 37.03], [-6.36, 6.13, 38.85], [-8.48, 4.9, 7.17], [-10.6, 3.68, 8.88], [-8.48, -4.9, 10.89], [-8.49, 4.9, 12.55], [0.0, 0.0, 14.27], [-8.49, -4.9, 15.99], [-8.49, 4.9, 17.65], [0.0, 0.0, 19.68], [-8.49, -4.9, 21.38], [-8.49, 4.9, 24.49], [0.0, 0.0, 26.19], [-8.49, -4.9, 28.22], [-8.49, 4.9, 29.88], [0.0, 0.0, 31.6], [-8.49, -4.9, 33.32], [-8.48, 4.92, 34.98], [-0.0, 0.01, 36.96], [-8.49, -4.91, 38.74], [-8.48, -2.45, 7.17], [-2.12, 3.68, 8.88], [-2.12, 6.13, 10.89], [-8.49, -2.45, 12.55], [-2.12, 3.67, 14.27], [-2.12, 6.12, 15.99], [-8.49, -2.45, 17.65], [-2.12, 3.67, 19.68], [-2.12, 6.12, 21.38], [-8.49, -2.45, 24.49], [-2.12, 3.67, 26.19], [-2.12, 6.12, 28.22], [-8.49, -2.45, 29.88], [-2.12, 3.67, 31.6], [-2.12, 6.12, 33.32], [-8.49, -2.47, 34.98], [-2.12, 3.67, 37.02], [-2.13, 6.13, 38.82], [-2.12, 8.58, 7.17], [-4.24, 7.35, 8.88], [-2.12, -1.22, 10.89], [-2.12, 8.57, 12.55], [-4.24, 7.35, 14.27], [-2.12, -1.22, 15.99], [-2.12, 8.57, 17.65], [-4.24, 7.35, 19.68], [-2.12, -1.22, 21.38], [-2.12, 8.57, 24.49], [-4.24, 7.35, 26.19], [-2.12, -1.22, 28.22], [-2.12, 8.57, 29.88], [-4.24, 7.35, 31.6], [-2.12, -1.22, 33.32], [-2.12, 8.56, 34.97], [-4.24, 7.36, 37.01], [-2.12, -1.21, 38.72], [-4.33, 8.25, 50.47], [-3.48, 7.27, 48.63], [-4.33, 8.25, 46.85], [-3.48, 7.26, 45.05], [-4.32, 8.24, 43.25], [-3.5, 7.27, 41.45], [-2.63, -0.57, 50.47], [-3.9, 9.47, 48.63], [-2.63, -0.57, 46.85], [-3.9, 9.46, 45.02], [-2.63, -0.57, 43.22], [-3.89, 9.45, 41.32], [-3.05, 1.63, 50.47], [-2.21, 0.65, 48.63], [-3.05, 1.63, 46.85], [-2.21, 0.64, 45.05], [-3.05, 1.64, 43.24], [-2.2, 0.66, 41.44], [-3.48, 3.84, 50.47], [-2.63, 2.86, 48.63], [-3.48, 3.84, 46.85], [-2.63, 2.85, 45.05], [-3.47, 3.84, 43.24], [-2.61, 2.86, 41.44], [-3.9, 6.04, 50.47], [-3.06, 5.06, 48.63], [-3.9, 6.04, 46.85], [-3.06, 5.05, 45.04], [-3.9, 6.05, 43.25], [-3.07, 5.04, 41.41], [-2.63, 9.72, 50.47], [-1.78, 8.74, 48.63], [-2.63, 9.72, 46.85], [-1.78, 8.73, 45.05], [-2.62, 9.72, 43.25], [-1.8, 8.73, 41.45], [-0.93, 0.9, 50.47], [-2.21, 10.94, 48.63], [-0.93, 0.9, 46.85], [-2.21, 10.93, 45.06], [-0.93, 0.89, 43.25], [-2.21, 10.93, 41.47], [-1.36, 3.1, 50.47], [-0.51, 2.12, 48.63], [-1.36, 3.1, 46.85], [-0.51, 2.11, 45.02], [-1.36, 3.11, 43.25], [-0.52, 2.1, 41.33], [-1.78, 5.31, 50.47], [-0.93, 4.33, 48.63], [-1.78, 5.31, 46.85], [-0.94, 4.32, 45.05], [-1.78, 5.31, 43.21], [-0.93, 4.31, 41.45], [-2.21, 7.51, 50.47], [-1.36, 6.53, 48.63], [-2.2, 7.51, 46.85], [-1.36, 6.52, 45.03], [-2.21, 7.52, 43.24], [-1.34, 6.54, 41.36], [-9.42, 3.84, 50.47], [-8.57, 2.86, 48.63], [-9.42, 3.84, 46.85], [-8.57, 2.85, 45.02], [-9.43, 3.84, 43.25], [-8.58, 2.86, 41.31], [-7.72, -4.98, 50.47], [-9.0, 5.06, 48.63], [-7.72, -4.98, 46.85], [-9.0, 5.05, 45.05], [-7.71, -4.98, 43.22], [-8.99, 5.04, 41.45], [-8.15, -2.78, 50.47], [-7.3, -3.76, 48.63], [-8.14, -2.78, 46.85], [-7.3, -3.77, 45.05], [-8.14, -2.78, 43.26], [-7.29, -3.75, 41.45], [-8.57, -0.57, 50.47], [-7.72, -1.55, 48.63], [-8.57, -0.57, 46.85], [-7.72, -1.56, 45.04], [-8.57, -0.57, 43.25], [-7.76, -1.57, 41.4], [-9.0, 1.63, 50.47], [-8.15, 0.65, 48.63], [-8.99, 1.63, 46.85], [-8.15, 0.64, 45.05], [-8.99, 1.63, 43.22], [-8.14, 0.63, 41.45], [-7.72, 5.31, 50.47], [-6.87, 4.33, 48.63], [-7.72, 5.31, 46.85], [-6.87, 4.32, 45.05], [-7.72, 5.3, 43.24], [-6.87, 4.31, 41.45], [-6.02, -3.51, 50.47], [-7.3, 6.53, 48.63], [-6.02, -3.51, 46.85], [-7.3, 6.52, 45.03], [-6.03, -3.51, 43.25], [-5.21, -4.5, 41.38], [-6.45, -1.31, 50.47], [-5.6, -2.29, 48.63], [-6.45, -1.31, 46.85], [-5.6, -2.3, 45.04], [-6.45, -1.31, 43.19], [-5.58, -2.32, 41.4], [-6.87, 0.9, 50.47], [-6.03, -0.08, 48.63], [-6.87, 0.9, 46.85], [-6.03, -0.09, 45.03], [-6.88, 0.9, 43.26], [-6.02, -0.06, 41.38], [-7.3, 3.1, 50.47], [-6.45, 2.12, 48.63], [-7.3, 3.1, 46.85], [-6.45, 2.11, 45.05], [-7.29, 3.11, 43.24], [-6.46, 2.11, 41.45], [-6.02, 6.78, 50.47], [-5.18, 5.8, 48.63], [-6.02, 6.78, 46.85], [-5.18, 5.79, 45.03], [-6.02, 6.78, 43.21], [-5.15, 5.78, 41.4], [-4.33, -2.04, 50.47], [-5.6, 8.0, 48.63], [-4.33, -2.04, 46.85], [-5.6, 7.99, 45.05], [-4.32, -2.04, 43.26], [-5.6, 8.01, 41.44], [-4.75, 0.16, 50.47], [-3.9, -0.82, 48.63], [-4.75, 0.16, 46.85], [-3.91, -0.83, 45.05], [-4.74, 0.16, 43.25], [-3.92, -0.83, 41.45], [-5.18, 2.37, 50.47], [-4.33, 1.39, 48.63], [-5.17, 2.37, 46.85], [-4.33, 1.38, 45.03], [-5.18, 2.37, 43.22], [-4.32, 1.35, 41.38], [-5.6, 4.57, 50.47], [-4.75, 3.59, 48.63], [-5.6, 4.57, 46.85], [-4.76, 3.58, 45.03], [-5.6, 4.57, 43.24], [-4.77, 3.61, 41.39]], "largest_force_eV_per_A": 0.022}, "notes_on_the_results": {"warnings": ["The Fermi level has reached r²SCAN's own valence band, whose carriers hold it back, so the barriers are less sure. The edges are read just behind the relaxed atoms."]}, "run_times": ["structure search with the learned potential PET-MAD and D3 (276 atoms): 420 s on 16 vCPUs (AMD EPYC).", "r²SCAN+rVV10 potentials and edges of a bulk crystal in our DFT code (9 atoms): 9 s on 16 vCPUs (AMD EPYC).", "HSE06 band edges of a bulk crystal in our DFT code (9 atoms): 17 s on 16 vCPUs (AMD EPYC).", "r²SCAN+rVV10 relaxation of a slab in our DFT code, 3 runs (126 to 276 atoms): 56 to 1,019 s each on 16 vCPUs (AMD EPYC).", "r²SCAN+rVV10 single point of a slab in our DFT code (276 atoms): 1,126 s on 60 vCPUs (AMD EPYC).", "r²SCAN+rVV10 single point of a slab in our DFT code, 2 runs (126 to 150 atoms): 78 to 779 s each on 16 vCPUs (AMD EPYC, Intel Xeon)."]}